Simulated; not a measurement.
{"formula": "SrI2·2H2O", "space_group": "C2/c", "property": "band gap", "method": {"name": "HSE06, without phonons or spin–orbit coupling, but for the values that name the coupling", "program": "dft", "known_error": "In our tests on crystals other than halides to which it gave 4 to 6 eV, HSE06 missed 14 measured band gaps by 0.4 eV on average, nearly always too narrow, and 28 edges of absorption by as much, either way."}, "notes": ["The change that spin–orbit coupling makes to the gap is from HSE06 made self-consistent with it.", "Coordinates of k are in the reciprocal axes of the conventional cell."], "values": {"band_gap_eV": 4.36, "gap_type": "indirect", "valence_top_at": "zone-boundary point k = (1, 0, 0)", "conduction_bottom_at": "Γ", "least_direct_gap_eV": 4.44, "least_direct_gap_at": "Γ", "band_gap_with_spin_orbit_eV": 4.16, "least_direct_gap_with_spin_orbit_eV": 4.22}, "structure": {"cell": {"a": 10.782, "b": 7.404, "c": 8.304, "beta": 109.59}, "sites": [["Sr", "4e", 0, 0.0946, 0.25], ["O", "8f", 0.0092, 0.2026, 0.9461], ["H", "8f", 0.0662, 0.2793, 0.6133], ["H", "8f", 0.0851, 0.2798, 0.9557], ["I", "8f", 0.2054, 0.4738, 0.338]], "relaxed_in": "r²SCAN", "starting_structure": "a guess, made by putting other elements into another crystal's structure, and relaxing or resizing it with learned potentials"}, "ground_state": {"method": "r²SCAN", "program": "dft", "energy_above_hull_meV_per_atom": 3, "band_gap_eV": 4.02, "band_gap_with_spin_orbit_eV": 3.84, "magnetic_order": "none"}, "run_times": {"this_property": ["HSE06 single point with band energies (18 atoms, 18 k-points, bands at 3 k-points): 10 s on 16 vCPUs (AMD EPYC).", "HSE06 single point (18 atoms, 16 k-points): 10 s on 16 vCPUs (Intel Xeon).", "HSE06+SOC single point (18 atoms, 16 k-points): 54 s on 16 vCPUs (Intel Xeon).", "Together these used 20 vCPU-minutes."]}}